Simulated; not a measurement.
{"series": "Al3Nb (D022) with any excess held in solution", "what_changes": "the composition", "about": "These values are gathered from the members' own records, and the series may have further members that aren't given here. A pair of members is compared in the methods that have both. The methods disagree on it if two put it in opposite orders, each by more than any stated margin, and it's otherwise too close to tell if one is within that margin. Signs are counted likewise. A percentage is null where the mean size is within the margin. Agreement between methods doesn't show that they're right.", "quantities": [{"quantity": "the activation energy for carrying Al through the bulk, in the direction where it's least, in eV", "methods_and_checks": ["Plane-wave DFT, on the structures of each member's meta-GGA, which began from a learned potential's search. PBEsol and RPBE are single points. An activation energy is the slope of the net transport's Arrhenius plot at 300 °C, with dilute defects in equilibrium, and includes their formation. In a compound a tracer's can be lower. This method missed its lab check. The main method differed from the measured values of 12 energies of vacancies' formation and migration by 12% on average; 5 elements' activation energies of self-diffusion by 3% on average; 5 elements' diffusion coefficients at high temperatures by a factor of 6.9 on average (all too low); 7 tracers' activation energies in compounds by 27% on average (5 too high); and 4 tracers' diffusion coefficients in compounds by a factor of 110 on average (all too low). Those are in Al, Co, Cu, Mo, MoSi2, Ni2Si, Ni3Al, NiAl, TiAl and W, and we found no firm value for Ru, Rh or Ir. Only the compounds' tracers were outside our limits. Compounds were taken as exactly stoichiometric, though a slight excess of one element can move their energies by more than these misses."], "members": [{"member": "0.2 at.% more Nb", "note": "It leaves out the Nb interstitial, which could be faster. For the Nb antisite with a vacancy: The search found other magnetic states, lower by up to 0.09 eV in r²SCAN. Their energies are used, but their structures weren't relaxed again. r²SCAN tends to overstate metals' magnetism.", "r²SCAN": 2.66, "PBEsol": 2.44, "RPBE": 2.24}, {"member": "stoichiometric", "note": "It leaves out the Nb interstitial, which could be faster. For the Nb antisite with a vacancy: The search found other magnetic states, lower by up to 0.09 eV in r²SCAN. Their energies are used, but their structures weren't relaxed again. r²SCAN tends to overstate metals' magnetism.", "r²SCAN": 3.13, "PBEsol": 2.88, "RPBE": 2.65}, {"member": "0.2 at.% more Al", "note": "It leaves out the Nb interstitial, which could be faster.", "r²SCAN": 3.75, "PBEsol": 3.46, "RPBE": 3.19}], "agreement": {"margin": 0.05, "all methods": {"on_each_member's_sign": {"agree": 3, "disagree": 0}, "on_each_pair's_order": {"agree": 3, "disagree": 0}}, "PBEsol against r²SCAN": {"on_each_member's_sign": {"agree": 3, "disagree": 0}, "on_each_pair's_order": {"agree": 3, "disagree": 0}, "mean_difference": -0.253, "mean_absolute_difference_as_percent_of_the_mean_size": 8.0, "mean_absolute_difference_in_changes_between_members_as_percent_of_their_mean_size": 6.4}, "RPBE against r²SCAN": {"on_each_member's_sign": {"agree": 3, "disagree": 0}, "on_each_pair's_order": {"agree": 3, "disagree": 0}, "mean_difference": -0.487, "mean_absolute_difference_as_percent_of_the_mean_size": 15.3, "mean_absolute_difference_in_changes_between_members_as_percent_of_their_mean_size": 12.8}}}, {"quantity": "the activation energy for carrying Nb through the bulk, in the direction where it's least, in eV", "methods_and_checks": ["Plane-wave DFT, on the structures of each member's meta-GGA, which began from a learned potential's search. PBEsol and RPBE are single points. An activation energy is the slope of the net transport's Arrhenius plot at 300 °C, with dilute defects in equilibrium, and includes their formation. In a compound a tracer's can be lower. This method missed its lab check. The main method differed from the measured values of 12 energies of vacancies' formation and migration by 12% on average; 5 elements' activation energies of self-diffusion by 3% on average; 5 elements' diffusion coefficients at high temperatures by a factor of 6.9 on average (all too low); 7 tracers' activation energies in compounds by 27% on average (5 too high); and 4 tracers' diffusion coefficients in compounds by a factor of 110 on average (all too low). Those are in Al, Co, Cu, Mo, MoSi2, Ni2Si, Ni3Al, NiAl, TiAl and W, and we found no firm value for Ru, Rh or Ir. Only the compounds' tracers were outside our limits. Compounds were taken as exactly stoichiometric, though a slight excess of one element can move their energies by more than these misses."], "members": [{"member": "0.2 at.% more Nb", "note": "It leaves out the Nb interstitial, which could be faster. For the Nb antisite with a vacancy: The search found other magnetic states, lower by up to 0.09 eV in r²SCAN. Their energies are used, but their structures weren't relaxed again. r²SCAN tends to overstate metals' magnetism.", "r²SCAN": 2.71, "PBEsol": 2.53, "RPBE": 2.32}, {"member": "stoichiometric", "note": "It leaves out the Nb interstitial, which could be faster. For the Nb antisite with a vacancy: The search found other magnetic states, lower by up to 0.09 eV in r²SCAN. Their energies are used, but their structures weren't relaxed again. r²SCAN tends to overstate metals' magnetism.", "r²SCAN": 5.04, "PBEsol": 4.7, "RPBE": 4.34}, {"member": "0.2 at.% more Al", "note": "It leaves out the Nb interstitial, which could be faster.", "r²SCAN": 4.62, "PBEsol": 4.36, "RPBE": 4.18}], "agreement": {"margin": 0.05, "all methods": {"on_each_member's_sign": {"agree": 3, "disagree": 0}, "on_each_pair's_order": {"agree": 3, "disagree": 0}}, "PBEsol against r²SCAN": {"on_each_member's_sign": {"agree": 3, "disagree": 0}, "on_each_pair's_order": {"agree": 3, "disagree": 0}, "mean_difference": -0.26, "mean_absolute_difference_as_percent_of_the_mean_size": 6.3, "mean_absolute_difference_in_changes_between_members_as_percent_of_their_mean_size": 6.9}, "RPBE against r²SCAN": {"on_each_member's_sign": {"agree": 3, "disagree": 0}, "on_each_pair's_order": {"agree": 3, "disagree": 0}, "mean_difference": -0.51, "mean_absolute_difference_as_percent_of_the_mean_size": 12.4, "mean_absolute_difference_in_changes_between_members_as_percent_of_their_mean_size": 13.3}}}, {"quantity": "the activation energy for carrying whole formula units through the bulk, in the direction where it's least, in eV", "methods_and_checks": ["Plane-wave DFT, on the structures of each member's meta-GGA, which began from a learned potential's search. PBEsol and RPBE are single points. An activation energy is the slope of the net transport's Arrhenius plot at 300 °C, with dilute defects in equilibrium, and includes their formation. In a compound a tracer's can be lower. This method missed its lab check. The main method differed from the measured values of 12 energies of vacancies' formation and migration by 12% on average; 5 elements' activation energies of self-diffusion by 3% on average; 5 elements' diffusion coefficients at high temperatures by a factor of 6.9 on average (all too low); 7 tracers' activation energies in compounds by 27% on average (5 too high); and 4 tracers' diffusion coefficients in compounds by a factor of 110 on average (all too low). Those are in Al, Co, Cu, Mo, MoSi2, Ni2Si, Ni3Al, NiAl, TiAl and W, and we found no firm value for Ru, Rh or Ir. Only the compounds' tracers were outside our limits. Compounds were taken as exactly stoichiometric, though a slight excess of one element can move their energies by more than these misses."], "members": [{"member": "0.2 at.% more Nb", "note": "It leaves out the Nb interstitial, which could be faster. For the Nb antisite with a vacancy: The search found other magnetic states, lower by up to 0.09 eV in r²SCAN. Their energies are used, but their structures weren't relaxed again. r²SCAN tends to overstate metals' magnetism.", "r²SCAN": 2.7, "PBEsol": 2.53, "RPBE": 2.32}, {"member": "stoichiometric", "note": "It leaves out the Nb interstitial, which could be faster. For the Nb antisite with a vacancy: The search found other magnetic states, lower by up to 0.09 eV in r²SCAN. Their energies are used, but their structures weren't relaxed again. r²SCAN tends to overstate metals' magnetism.", "r²SCAN": 5.04, "PBEsol": 4.7, "RPBE": 4.34}, {"member": "0.2 at.% more Al", "note": "It leaves out the Nb interstitial, which could be faster.", "r²SCAN": 4.62, "PBEsol": 4.36, "RPBE": 4.18}], "agreement": {"margin": 0.05, "all methods": {"on_each_member's_sign": {"agree": 3, "disagree": 0}, "on_each_pair's_order": {"agree": 3, "disagree": 0}}, "PBEsol against r²SCAN": {"on_each_member's_sign": {"agree": 3, "disagree": 0}, "on_each_pair's_order": {"agree": 3, "disagree": 0}, "mean_difference": -0.257, "mean_absolute_difference_as_percent_of_the_mean_size": 6.2, "mean_absolute_difference_in_changes_between_members_as_percent_of_their_mean_size": 7.3}, "RPBE against r²SCAN": {"on_each_member's_sign": {"agree": 3, "disagree": 0}, "on_each_pair's_order": {"agree": 3, "disagree": 0}, "mean_difference": -0.507, "mean_absolute_difference_as_percent_of_the_mean_size": 12.3, "mean_absolute_difference_in_changes_between_members_as_percent_of_their_mean_size": 13.7}}}]}